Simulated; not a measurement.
{"series": "Thermal ALD from Ir(cod)Cp and O2 and then H2", "what_changes": "the film or its face", "about": "These values are gathered from the members' own records, and the series may have further members that aren't given here. A pair of members is compared in the methods that have both. The methods disagree on it if two put it in opposite orders, each by more than any stated margin, and it's otherwise too close to tell if one is within that margin. Signs are counted likewise. A percentage is null where the mean size is within the margin. Agreement between methods doesn't show that they're right.", "quantities": [{"quantity": "the lowest temperature at which the film grows, limited or not, in K", "methods_and_checks": ["Our own mean-field simulations of thermal ALD on one face of the film, every 25 °C from 50 to 650 °C, with rate constants from plane-wave DFT: rev-vdW-DF2's structures and vibrations, and each functional's single points. Doses are 10 Pa of the precursor for 2 s and 100 Pa of each co-reactant for 10 s. optB88-vdW is close kin to rev-vdW-DF2, and RPBE has no dispersion, which can give a molecule a false barrier to landing. The model has only the film's own surface and buries free carbon only where a quantity says so, so it can miss the decomposition that ends a real window. It assumes that by-products never return, so that an uphill cycle can run, that a dose of Si or B limits itself, and that just one layer of a compound film can react in a cycle, and mixes freely. It also assumes that H and a co-reactant's own species don't crowd the precursor's, though in DFT's layers they do. Many windows rest on that, so a note gives rev-vdW-DF2's value with shared crowding where it differs. Each cycle has its own list of steps, whose choice can change a carbon-bearing precursor's growth hundreds of times, and decide whether there is any. A full layer can jam, since a step's products need their whole size in it, which can give a false lack of growth. Growth can be very sensitive to those sizes: making one residue 7% smaller cut one cycle's a hundredfold, and giving fragments that differ only in H their own sizes, in place of one, moved some onsets by over 200 K, in several functionals alike. Growth counts as the film's where it's near its composition, the precursor doesn't go on depositing with its residues, and no one foreign solid stays favoured, with over one atom a nm² of its foreign elements on the face, through all the doses (in unlimited growth, the precursor's) of the last cycle, or of most of the last ones where they swing. One usually is after some dose, so a real film may be impure. Growth doesn't count as self-limited where a longer dose of the precursor, or of a co-reactant with Al or Zn, was found to raise the deposit steeply, to several layers. All four functionals put every checked deposition from a halide, a carbonyl or RuO4 too far uphill, by about half of its enthalpy's mean size, so a lack of growth, or etching, may be false even where they agree. This model missed our pass mark against published processes (70% of each outcome right, and temperatures within 50 K, better than guessing their median and 75% in order). So did an earlier version, whose cases guided its changes. It ran at its own doses, on flat faces, and is fitted to no case, but wasn't built blind to any. Growth counted, self-limited or not, at any temperature that the paper tried, unless one foreign solid stayed favoured. The figures are rev-vdW-DF2's. Its new cases are too few for a pass. Of 6 processes that grew the metal, it grew it in 3, but all of those are just old cases with one more dose. In 6 that grew an oxide or a nitride, it grew no metal, but nothing else either. For 7 precursors, its temperatures of decomposition were a mean 219 K from the published ones (42% of the absolute temperature; +162 K with its sign), or 120 K (23%; +40 K) if their carbon can become graphite, against 85 K for guessing their median. Many of the published ones are only upper bounds, and one is disputed. On the old cases, which are no test of the changes, it grew the metal in 19 of the 24 that did (RPBE in 4, and rev-vdW-DF2 in 2 if every adsorbate crowds every other), and wrongly in 3 of the 11 that didn't. It was off by 78 K (16%; +58 K) in 18 lowest reported temperatures of growth, against 47 K for guessing, and by 267 K (50%; +255 K) in 8 of decomposition, or 126 K (24%; +37 K) with graphite, against 86 K. Temperatures outside 50 to 650 °C count as those ends, and without graphite 9 of the 15 precursors didn't decompose below 650 °C. Most of the processes that grew the metal burn the ligands of Ru, Rh or Ir, and none confirms the model's growth from a chloride, or of a silicide or an aluminide. The model also missed our pass mark on published processes for Co, Cu, Ni, Pt, W and four nitrides, with no silicide or aluminide among them. They were listed beforehand, but the model was then changed after runs on closely related cycles, and a few weren't calculated. In rev-vdW-DF2 it grew the metal in 13 of 15 that did (7 if every adsorbate crowds every other, and 4 in RPBE), though two of those were only a Cu precursor's own decomposition. The count stayed at 13 until more of nitrogen's steps were added, which made it 14, but that came after these results had been seen, so the gain is no test. It grew the metal in just 2 of 12 more that had been set aside as poorer tests. It grew a conducting nitride in 2 of 10 that did, and only from 450 °C. Of 28 that gave an oxide, another nitride or nothing, it wrongly grew the conductor in 11 (4 with that crowding), and nothing in 14. With O₂ or O₃ as the only co-reactant, all 12 processes of Co, Cu, Ni and W really gave oxides, but it gave the metal in 7. It was off by a mean 122 K (23% of the absolute temperature; +89 K with its sign) in 11 lowest reported temperatures of growth, most of all on the nitrides, against 79 K for guessing their median. In 11 temperatures of decomposition, many only bounds and none on Cu or Ni, it was off by 264 K (51%; +264 K), or 135 K (26%; +84 K) with graphite, against 66 K. Those figures count as 650 °C the 2 that didn't grow below that, and the 7 that didn't decompose (1 with graphite)."], "members": [{"member": "Ir(100)", "note": "None up to 923 K in RPBE. With shared crowding, 523 K. At 300 °C rev-vdW-DF2 favours solid C after Ir(cod)Cp, by 1.38 eV an atom; and IrO2 after O2, by 0.42 eV an atom. The model keeps such atoms on top, for another dose to remove, so a real film may be less pure, or that solid. The precursor's carbon has no sink in the model's main runs, so any that stays shuts the face, and limits the growth by assumption. A lack of deposition by the precursor alone, or a window's upper end, is therefore no sign that it's stable. In the other limit, if its carbon can also become graphite with no barrier, which may be too easy, the precursor alone first goes on depositing at 300 °C in rev-vdW-DF2. Only bare C atoms and chains become graphite, so any other fragments can jam the face, and delay that by over 100 K. IrO2 or IrO3 leaves as fast as its vapour pressure in the model allows at 325 to 650 °C in rev-vdW-DF2; 500 to 650 °C in r²SCAN+rVV10; 350 to 650 °C in optB88-vdW. That rate is an upper bound, and the pressure can be several powers of ten off, so any etching, onset or end of growth there is unsure. Up to 400 °C the film is etched as IrO3 in only some functionals (375 to 400 °C in rev-vdW-DF2; 400 °C in optB88-vdW; 50 to 400 °C in RPBE), so that may be their error. At 50 °C that gas's vapour pressure is about 1e-21 Pa in rev-vdW-DF2, 1e-30 Pa in r²SCAN+rVV10, 1e-22 Pa in optB88-vdW and 1e2 Pa in RPBE.", "rev-vdW-DF2": 498.0, "r²SCAN+rVV10": 523.0, "optB88-vdW": 498.0}, {"member": "Ir(111)", "note": "None up to 923 K in RPBE. With shared crowding, none. At 325 °C rev-vdW-DF2 favours solid C after Ir(cod)Cp, by 0.87 eV an atom; and IrO2 after O2, by 0.39 eV an atom. The model keeps such atoms on top, for another dose to remove, so a real film may be less pure, or that solid. The precursor's carbon has no sink in the model's main runs, so any that stays shuts the face, and limits the growth by assumption. A lack of deposition by the precursor alone, or a window's upper end, is therefore no sign that it's stable. In the other limit, if its carbon can also become graphite with no barrier, which may be too easy, the precursor alone first goes on depositing at 450 °C in rev-vdW-DF2. Only bare C atoms and chains become graphite, so any other fragments can jam the face, and delay that by over 100 K. IrO2 or IrO3 leaves as fast as its vapour pressure in the model allows at 325 to 650 °C in rev-vdW-DF2; 500 to 650 °C in r²SCAN+rVV10; 325 to 650 °C in optB88-vdW. That rate is an upper bound, and the pressure can be several powers of ten off, so any etching, onset or end of growth there is unsure. Up to 400 °C the film is etched as IrO3 in only some functionals (375 to 400 °C in rev-vdW-DF2; 400 °C in optB88-vdW; 50 to 400 °C in RPBE), so that may be their error. At 50 °C that gas's vapour pressure is about 1e-21 Pa in rev-vdW-DF2, 1e-30 Pa in r²SCAN+rVV10, 1e-22 Pa in optB88-vdW and 1e2 Pa in RPBE.", "rev-vdW-DF2": 573.0, "r²SCAN+rVV10": 573.0, "optB88-vdW": 548.0}, {"member": "Ir(211)", "note": "None up to 923 K in RPBE. With shared crowding, none. At 250 °C rev-vdW-DF2 favours solid C after Ir(cod)Cp, by 1.42 eV an atom; and IrO2 after O2, by 0.47 eV an atom. The model keeps such atoms on top, for another dose to remove, so a real film may be less pure, or that solid. In the model all sites are alike, and each fragment and top has the best place that was found, so on this face every site can act as the step's edge, and the terraces have no paths of their own. As the precursor lands, a ligand already lets go of much of its hold on the metal, so its binding includes that, and its first barriers aren't those of the whole molecule. Whether a search finds such a form is partly chance, and can make similar precursors' binding differ by over 2 eV. The precursor's carbon has no sink in the model's main runs, so any that stays shuts the face, and limits the growth by assumption. A lack of deposition by the precursor alone, or a window's upper end, is therefore no sign that it's stable. In the other limit, if its carbon can also become graphite with no barrier, which may be too easy, the precursor alone first goes on depositing at 400 °C in rev-vdW-DF2. Only bare C atoms and chains become graphite, so any other fragments can jam the face, and delay that by over 100 K. IrO2 or IrO3 leaves as fast as its vapour pressure in the model allows at 325 to 650 °C in rev-vdW-DF2; 500 to 650 °C in r²SCAN+rVV10; 325 to 650 °C in optB88-vdW. That rate is an upper bound, and the pressure can be several powers of ten off, so any etching, onset or end of growth there is unsure. At 175 °C in r²SCAN+rVV10 the cycles don't settle, but swing, and their mean is given. Such swings need the model's uniform layer, and may not be real. Up to 400 °C the film is etched as IrO3 in only some functionals (400 °C in rev-vdW-DF2; 400 °C in optB88-vdW; 100 to 400 °C in RPBE), so that may be their error. At 100 °C that gas's vapour pressure is about 1e-16 Pa in rev-vdW-DF2, 1e-25 Pa in r²SCAN+rVV10, 1e-17 Pa in optB88-vdW and 1e3 Pa in RPBE.", "rev-vdW-DF2": 423.0, "r²SCAN+rVV10": 448.0, "optB88-vdW": 448.0}], "agreement": {"margin": 25.0, "all methods": {"on_each_member's_sign": {"agree": 3, "disagree": 0}, "on_each_pair's_order": {"agree": 3, "disagree": 0}}, "r²SCAN+rVV10 against rev-vdW-DF2": {"on_each_member's_sign": {"agree": 3, "disagree": 0}, "on_each_pair's_order": {"agree": 3, "disagree": 0}, "mean_difference": 16.7, "mean_absolute_difference_as_percent_of_the_mean_size": 3.3, "mean_absolute_difference_in_changes_between_members_as_percent_of_their_mean_size": 16.7}, "optB88-vdW against rev-vdW-DF2": {"on_each_member's_sign": {"agree": 3, "disagree": 0}, "on_each_pair's_order": {"agree": 3, "disagree": 0}, "mean_difference": 0.0, "mean_absolute_difference_as_percent_of_the_mean_size": 3.3, "mean_absolute_difference_in_changes_between_members_as_percent_of_their_mean_size": 33.3}}}, {"quantity": "the lowest temperature at which one dose of the precursor by itself leaves a C atom a nm² in broken ligands, in K", "methods_and_checks": ["Our own mean-field simulations of thermal ALD on one face of the film, every 25 °C from 50 to 650 °C, with rate constants from plane-wave DFT: rev-vdW-DF2's structures and vibrations, and each functional's single points. Doses are 10 Pa of the precursor for 2 s and 100 Pa of each co-reactant for 10 s. optB88-vdW is close kin to rev-vdW-DF2, and RPBE has no dispersion, which can give a molecule a false barrier to landing. The model has only the film's own surface and buries free carbon only where a quantity says so, so it can miss the decomposition that ends a real window. It assumes that by-products never return, so that an uphill cycle can run, that a dose of Si or B limits itself, and that just one layer of a compound film can react in a cycle, and mixes freely. It also assumes that H and a co-reactant's own species don't crowd the precursor's, though in DFT's layers they do. Many windows rest on that, so a note gives rev-vdW-DF2's value with shared crowding where it differs. Each cycle has its own list of steps, whose choice can change a carbon-bearing precursor's growth hundreds of times, and decide whether there is any. A full layer can jam, since a step's products need their whole size in it, which can give a false lack of growth. Growth can be very sensitive to those sizes: making one residue 7% smaller cut one cycle's a hundredfold, and giving fragments that differ only in H their own sizes, in place of one, moved some onsets by over 200 K, in several functionals alike. Growth counts as the film's where it's near its composition, the precursor doesn't go on depositing with its residues, and no one foreign solid stays favoured, with over one atom a nm² of its foreign elements on the face, through all the doses (in unlimited growth, the precursor's) of the last cycle, or of most of the last ones where they swing. One usually is after some dose, so a real film may be impure. Growth doesn't count as self-limited where a longer dose of the precursor, or of a co-reactant with Al or Zn, was found to raise the deposit steeply, to several layers. All four functionals put every checked deposition from a halide, a carbonyl or RuO4 too far uphill, by about half of its enthalpy's mean size, so a lack of growth, or etching, may be false even where they agree. This model missed our pass mark against published processes (70% of each outcome right, and temperatures within 50 K, better than guessing their median and 75% in order). So did an earlier version, whose cases guided its changes. It ran at its own doses, on flat faces, and is fitted to no case, but wasn't built blind to any. Growth counted, self-limited or not, at any temperature that the paper tried, unless one foreign solid stayed favoured. The figures are rev-vdW-DF2's. Its new cases are too few for a pass. Of 6 processes that grew the metal, it grew it in 3, but all of those are just old cases with one more dose. In 6 that grew an oxide or a nitride, it grew no metal, but nothing else either. For 7 precursors, its temperatures of decomposition were a mean 219 K from the published ones (42% of the absolute temperature; +162 K with its sign), or 120 K (23%; +40 K) if their carbon can become graphite, against 85 K for guessing their median. Many of the published ones are only upper bounds, and one is disputed. On the old cases, which are no test of the changes, it grew the metal in 19 of the 24 that did (RPBE in 4, and rev-vdW-DF2 in 2 if every adsorbate crowds every other), and wrongly in 3 of the 11 that didn't. It was off by 78 K (16%; +58 K) in 18 lowest reported temperatures of growth, against 47 K for guessing, and by 267 K (50%; +255 K) in 8 of decomposition, or 126 K (24%; +37 K) with graphite, against 86 K. Temperatures outside 50 to 650 °C count as those ends, and without graphite 9 of the 15 precursors didn't decompose below 650 °C. Most of the processes that grew the metal burn the ligands of Ru, Rh or Ir, and none confirms the model's growth from a chloride, or of a silicide or an aluminide. The model also missed our pass mark on published processes for Co, Cu, Ni, Pt, W and four nitrides, with no silicide or aluminide among them. They were listed beforehand, but the model was then changed after runs on closely related cycles, and a few weren't calculated. In rev-vdW-DF2 it grew the metal in 13 of 15 that did (7 if every adsorbate crowds every other, and 4 in RPBE), though two of those were only a Cu precursor's own decomposition. The count stayed at 13 until more of nitrogen's steps were added, which made it 14, but that came after these results had been seen, so the gain is no test. It grew the metal in just 2 of 12 more that had been set aside as poorer tests. It grew a conducting nitride in 2 of 10 that did, and only from 450 °C. Of 28 that gave an oxide, another nitride or nothing, it wrongly grew the conductor in 11 (4 with that crowding), and nothing in 14. With O₂ or O₃ as the only co-reactant, all 12 processes of Co, Cu, Ni and W really gave oxides, but it gave the metal in 7. It was off by a mean 122 K (23% of the absolute temperature; +89 K with its sign) in 11 lowest reported temperatures of growth, most of all on the nitrides, against 79 K for guessing their median. In 11 temperatures of decomposition, many only bounds and none on Cu or Ni, it was off by 264 K (51%; +264 K), or 135 K (26%; +84 K) with graphite, against 66 K. Those figures count as 650 °C the 2 that didn't grow below that, and the 7 that didn't decompose (1 with graphite)."], "members": [{"member": "Ir(100)", "note": "Perhaps lower in rev-vdW-DF2, r²SCAN+rVV10 and optB88-vdW. The precursor's carbon has no sink in the model's main runs, so any that stays shuts the face, and limits the growth by assumption. A lack of deposition by the precursor alone, or a window's upper end, is therefore no sign that it's stable. In the other limit, if its carbon can also become graphite with no barrier, which may be too easy, the precursor alone first goes on depositing at 300 °C in rev-vdW-DF2. Only bare C atoms and chains become graphite, so any other fragments can jam the face, and delay that by over 100 K.", "rev-vdW-DF2": 323.0, "r²SCAN+rVV10": 323.0, "optB88-vdW": 323.0, "RPBE": 773.0}, {"member": "Ir(111)", "note": "None up to 923 K in RPBE. Perhaps lower in rev-vdW-DF2, r²SCAN+rVV10 and optB88-vdW. The precursor's carbon has no sink in the model's main runs, so any that stays shuts the face, and limits the growth by assumption. A lack of deposition by the precursor alone, or a window's upper end, is therefore no sign that it's stable. In the other limit, if its carbon can also become graphite with no barrier, which may be too easy, the precursor alone first goes on depositing at 450 °C in rev-vdW-DF2. Only bare C atoms and chains become graphite, so any other fragments can jam the face, and delay that by over 100 K.", "rev-vdW-DF2": 323.0, "r²SCAN+rVV10": 323.0, "optB88-vdW": 323.0}, {"member": "Ir(211)", "note": "Perhaps lower in rev-vdW-DF2, r²SCAN+rVV10, optB88-vdW and RPBE. In the model all sites are alike, and each fragment and top has the best place that was found, so on this face every site can act as the step's edge, and the terraces have no paths of their own. As the precursor lands, a ligand already lets go of much of its hold on the metal, so its binding includes that, and its first barriers aren't those of the whole molecule. Whether a search finds such a form is partly chance, and can make similar precursors' binding differ by over 2 eV. The precursor's carbon has no sink in the model's main runs, so any that stays shuts the face, and limits the growth by assumption. A lack of deposition by the precursor alone, or a window's upper end, is therefore no sign that it's stable. In the other limit, if its carbon can also become graphite with no barrier, which may be too easy, the precursor alone first goes on depositing at 400 °C in rev-vdW-DF2. Only bare C atoms and chains become graphite, so any other fragments can jam the face, and delay that by over 100 K.", "rev-vdW-DF2": 323.0, "r²SCAN+rVV10": 323.0, "optB88-vdW": 323.0, "RPBE": 323.0}], "agreement": {"margin": 25.0, "all methods but RPBE": {"on_each_member's_sign": {"agree": 3, "disagree": 0}, "on_each_pair's_order": {"agree": 0, "disagree": 0, "too_close_to_tell": 3}}, "all methods": {"on_each_member's_sign": {"agree": 3, "disagree": 0}, "on_each_pair's_order": {"agree": 0, "disagree": 0, "too_close_to_tell": 3}}, "r²SCAN+rVV10 against rev-vdW-DF2": {"on_each_member's_sign": {"agree": 3, "disagree": 0}, "on_each_pair's_order": {"agree": 0, "disagree": 0, "too_close_to_tell": 3}, "mean_difference": 0.0, "mean_absolute_difference_as_percent_of_the_mean_size": 0.0, "mean_absolute_difference_in_changes_between_members_as_percent_of_their_mean_size": null}, "optB88-vdW against rev-vdW-DF2": {"on_each_member's_sign": {"agree": 3, "disagree": 0}, "on_each_pair's_order": {"agree": 0, "disagree": 0, "too_close_to_tell": 3}, "mean_difference": 0.0, "mean_absolute_difference_as_percent_of_the_mean_size": 0.0, "mean_absolute_difference_in_changes_between_members_as_percent_of_their_mean_size": null}, "RPBE against rev-vdW-DF2": {"on_each_member's_sign": {"agree": 2, "disagree": 0}, "on_each_pair's_order": {"agree": 0, "disagree": 0, "too_close_to_tell": 1}, "mean_difference": 225.0, "mean_absolute_difference_as_percent_of_the_mean_size": 69.7, "mean_absolute_difference_in_changes_between_members_as_percent_of_their_mean_size": null}}}, {"quantity": "the lowest temperature at which the precursor by itself goes on depositing if its carbon can also become graphite with no barrier, in K", "methods_and_checks": ["Our own mean-field simulations of thermal ALD on one face of the film, every 25 °C from 50 to 650 °C, with rate constants from plane-wave DFT: rev-vdW-DF2's structures and vibrations, and each functional's single points. Doses are 10 Pa of the precursor for 2 s and 100 Pa of each co-reactant for 10 s. optB88-vdW is close kin to rev-vdW-DF2, and RPBE has no dispersion, which can give a molecule a false barrier to landing. The model has only the film's own surface and buries free carbon only where a quantity says so, so it can miss the decomposition that ends a real window. It assumes that by-products never return, so that an uphill cycle can run, that a dose of Si or B limits itself, and that just one layer of a compound film can react in a cycle, and mixes freely. It also assumes that H and a co-reactant's own species don't crowd the precursor's, though in DFT's layers they do. Many windows rest on that, so a note gives rev-vdW-DF2's value with shared crowding where it differs. Each cycle has its own list of steps, whose choice can change a carbon-bearing precursor's growth hundreds of times, and decide whether there is any. A full layer can jam, since a step's products need their whole size in it, which can give a false lack of growth. Growth can be very sensitive to those sizes: making one residue 7% smaller cut one cycle's a hundredfold, and giving fragments that differ only in H their own sizes, in place of one, moved some onsets by over 200 K, in several functionals alike. Growth counts as the film's where it's near its composition, the precursor doesn't go on depositing with its residues, and no one foreign solid stays favoured, with over one atom a nm² of its foreign elements on the face, through all the doses (in unlimited growth, the precursor's) of the last cycle, or of most of the last ones where they swing. One usually is after some dose, so a real film may be impure. Growth doesn't count as self-limited where a longer dose of the precursor, or of a co-reactant with Al or Zn, was found to raise the deposit steeply, to several layers. All four functionals put every checked deposition from a halide, a carbonyl or RuO4 too far uphill, by about half of its enthalpy's mean size, so a lack of growth, or etching, may be false even where they agree. This model missed our pass mark against published processes (70% of each outcome right, and temperatures within 50 K, better than guessing their median and 75% in order). So did an earlier version, whose cases guided its changes. It ran at its own doses, on flat faces, and is fitted to no case, but wasn't built blind to any. Growth counted, self-limited or not, at any temperature that the paper tried, unless one foreign solid stayed favoured. The figures are rev-vdW-DF2's. Its new cases are too few for a pass. Of 6 processes that grew the metal, it grew it in 3, but all of those are just old cases with one more dose. In 6 that grew an oxide or a nitride, it grew no metal, but nothing else either. For 7 precursors, its temperatures of decomposition were a mean 219 K from the published ones (42% of the absolute temperature; +162 K with its sign), or 120 K (23%; +40 K) if their carbon can become graphite, against 85 K for guessing their median. Many of the published ones are only upper bounds, and one is disputed. On the old cases, which are no test of the changes, it grew the metal in 19 of the 24 that did (RPBE in 4, and rev-vdW-DF2 in 2 if every adsorbate crowds every other), and wrongly in 3 of the 11 that didn't. It was off by 78 K (16%; +58 K) in 18 lowest reported temperatures of growth, against 47 K for guessing, and by 267 K (50%; +255 K) in 8 of decomposition, or 126 K (24%; +37 K) with graphite, against 86 K. Temperatures outside 50 to 650 °C count as those ends, and without graphite 9 of the 15 precursors didn't decompose below 650 °C. Most of the processes that grew the metal burn the ligands of Ru, Rh or Ir, and none confirms the model's growth from a chloride, or of a silicide or an aluminide. The model also missed our pass mark on published processes for Co, Cu, Ni, Pt, W and four nitrides, with no silicide or aluminide among them. They were listed beforehand, but the model was then changed after runs on closely related cycles, and a few weren't calculated. In rev-vdW-DF2 it grew the metal in 13 of 15 that did (7 if every adsorbate crowds every other, and 4 in RPBE), though two of those were only a Cu precursor's own decomposition. The count stayed at 13 until more of nitrogen's steps were added, which made it 14, but that came after these results had been seen, so the gain is no test. It grew the metal in just 2 of 12 more that had been set aside as poorer tests. It grew a conducting nitride in 2 of 10 that did, and only from 450 °C. Of 28 that gave an oxide, another nitride or nothing, it wrongly grew the conductor in 11 (4 with that crowding), and nothing in 14. With O₂ or O₃ as the only co-reactant, all 12 processes of Co, Cu, Ni and W really gave oxides, but it gave the metal in 7. It was off by a mean 122 K (23% of the absolute temperature; +89 K with its sign) in 11 lowest reported temperatures of growth, most of all on the nitrides, against 79 K for guessing their median. In 11 temperatures of decomposition, many only bounds and none on Cu or Ni, it was off by 264 K (51%; +264 K), or 135 K (26%; +84 K) with graphite, against 66 K. Those figures count as 650 °C the 2 that didn't grow below that, and the 7 that didn't decompose (1 with graphite)."], "members": [{"member": "Ir(100)", "note": "No temperature can be given in RPBE. The precursor's carbon has no sink in the model's main runs, so any that stays shuts the face, and limits the growth by assumption. A lack of deposition by the precursor alone, or a window's upper end, is therefore no sign that it's stable. In the other limit, if its carbon can also become graphite with no barrier, which may be too easy, the precursor alone first goes on depositing at 300 °C in rev-vdW-DF2. Only bare C atoms and chains become graphite, so any other fragments can jam the face, and delay that by over 100 K.", "rev-vdW-DF2": 573.0, "r²SCAN+rVV10": 573.0, "optB88-vdW": 598.0}, {"member": "Ir(111)", "note": "No temperature can be given in RPBE. With shared crowding, 698 K. The precursor's carbon has no sink in the model's main runs, so any that stays shuts the face, and limits the growth by assumption. A lack of deposition by the precursor alone, or a window's upper end, is therefore no sign that it's stable. In the other limit, if its carbon can also become graphite with no barrier, which may be too easy, the precursor alone first goes on depositing at 450 °C in rev-vdW-DF2. Only bare C atoms and chains become graphite, so any other fragments can jam the face, and delay that by over 100 K.", "rev-vdW-DF2": 723.0, "r²SCAN+rVV10": 773.0, "optB88-vdW": 748.0}, {"member": "Ir(211)", "note": "With shared crowding, 648 K. In the model all sites are alike, and each fragment and top has the best place that was found, so on this face every site can act as the step's edge, and the terraces have no paths of their own. As the precursor lands, a ligand already lets go of much of its hold on the metal, so its binding includes that, and its first barriers aren't those of the whole molecule. Whether a search finds such a form is partly chance, and can make similar precursors' binding differ by over 2 eV. The precursor's carbon has no sink in the model's main runs, so any that stays shuts the face, and limits the growth by assumption. A lack of deposition by the precursor alone, or a window's upper end, is therefore no sign that it's stable. In the other limit, if its carbon can also become graphite with no barrier, which may be too easy, the precursor alone first goes on depositing at 400 °C in rev-vdW-DF2. Only bare C atoms and chains become graphite, so any other fragments can jam the face, and delay that by over 100 K.", "rev-vdW-DF2": 673.0, "r²SCAN+rVV10": 673.0, "optB88-vdW": 673.0, "RPBE": 573.0}], "agreement": {"margin": 25.0, "all methods but RPBE": {"on_each_member's_sign": {"agree": 3, "disagree": 0}, "on_each_pair's_order": {"agree": 3, "disagree": 0}}, "all methods": {"on_each_member's_sign": {"agree": 3, "disagree": 0}, "on_each_pair's_order": {"agree": 3, "disagree": 0}}, "r²SCAN+rVV10 against rev-vdW-DF2": {"on_each_member's_sign": {"agree": 3, "disagree": 0}, "on_each_pair's_order": {"agree": 3, "disagree": 0}, "mean_difference": 16.7, "mean_absolute_difference_as_percent_of_the_mean_size": 2.5, "mean_absolute_difference_in_changes_between_members_as_percent_of_their_mean_size": 33.3}, "optB88-vdW against rev-vdW-DF2": {"on_each_member's_sign": {"agree": 3, "disagree": 0}, "on_each_pair's_order": {"agree": 3, "disagree": 0}, "mean_difference": 16.7, "mean_absolute_difference_as_percent_of_the_mean_size": 2.5, "mean_absolute_difference_in_changes_between_members_as_percent_of_their_mean_size": 16.7}}}, {"quantity": "the width of the film's window of self-limited growth up to 400 °C, in K (25 for each temperature in it)", "methods_and_checks": ["Our own mean-field simulations of thermal ALD on one face of the film, every 25 °C from 50 to 650 °C, with rate constants from plane-wave DFT: rev-vdW-DF2's structures and vibrations, and each functional's single points. Doses are 10 Pa of the precursor for 2 s and 100 Pa of each co-reactant for 10 s. optB88-vdW is close kin to rev-vdW-DF2, and RPBE has no dispersion, which can give a molecule a false barrier to landing. The model has only the film's own surface and buries free carbon only where a quantity says so, so it can miss the decomposition that ends a real window. It assumes that by-products never return, so that an uphill cycle can run, that a dose of Si or B limits itself, and that just one layer of a compound film can react in a cycle, and mixes freely. It also assumes that H and a co-reactant's own species don't crowd the precursor's, though in DFT's layers they do. Many windows rest on that, so a note gives rev-vdW-DF2's value with shared crowding where it differs. Each cycle has its own list of steps, whose choice can change a carbon-bearing precursor's growth hundreds of times, and decide whether there is any. A full layer can jam, since a step's products need their whole size in it, which can give a false lack of growth. Growth can be very sensitive to those sizes: making one residue 7% smaller cut one cycle's a hundredfold, and giving fragments that differ only in H their own sizes, in place of one, moved some onsets by over 200 K, in several functionals alike. Growth counts as the film's where it's near its composition, the precursor doesn't go on depositing with its residues, and no one foreign solid stays favoured, with over one atom a nm² of its foreign elements on the face, through all the doses (in unlimited growth, the precursor's) of the last cycle, or of most of the last ones where they swing. One usually is after some dose, so a real film may be impure. Growth doesn't count as self-limited where a longer dose of the precursor, or of a co-reactant with Al or Zn, was found to raise the deposit steeply, to several layers. All four functionals put every checked deposition from a halide, a carbonyl or RuO4 too far uphill, by about half of its enthalpy's mean size, so a lack of growth, or etching, may be false even where they agree. This model missed our pass mark against published processes (70% of each outcome right, and temperatures within 50 K, better than guessing their median and 75% in order). So did an earlier version, whose cases guided its changes. It ran at its own doses, on flat faces, and is fitted to no case, but wasn't built blind to any. Growth counted, self-limited or not, at any temperature that the paper tried, unless one foreign solid stayed favoured. The figures are rev-vdW-DF2's. Its new cases are too few for a pass. Of 6 processes that grew the metal, it grew it in 3, but all of those are just old cases with one more dose. In 6 that grew an oxide or a nitride, it grew no metal, but nothing else either. For 7 precursors, its temperatures of decomposition were a mean 219 K from the published ones (42% of the absolute temperature; +162 K with its sign), or 120 K (23%; +40 K) if their carbon can become graphite, against 85 K for guessing their median. Many of the published ones are only upper bounds, and one is disputed. On the old cases, which are no test of the changes, it grew the metal in 19 of the 24 that did (RPBE in 4, and rev-vdW-DF2 in 2 if every adsorbate crowds every other), and wrongly in 3 of the 11 that didn't. It was off by 78 K (16%; +58 K) in 18 lowest reported temperatures of growth, against 47 K for guessing, and by 267 K (50%; +255 K) in 8 of decomposition, or 126 K (24%; +37 K) with graphite, against 86 K. Temperatures outside 50 to 650 °C count as those ends, and without graphite 9 of the 15 precursors didn't decompose below 650 °C. Most of the processes that grew the metal burn the ligands of Ru, Rh or Ir, and none confirms the model's growth from a chloride, or of a silicide or an aluminide. The model also missed our pass mark on published processes for Co, Cu, Ni, Pt, W and four nitrides, with no silicide or aluminide among them. They were listed beforehand, but the model was then changed after runs on closely related cycles, and a few weren't calculated. In rev-vdW-DF2 it grew the metal in 13 of 15 that did (7 if every adsorbate crowds every other, and 4 in RPBE), though two of those were only a Cu precursor's own decomposition. The count stayed at 13 until more of nitrogen's steps were added, which made it 14, but that came after these results had been seen, so the gain is no test. It grew the metal in just 2 of 12 more that had been set aside as poorer tests. It grew a conducting nitride in 2 of 10 that did, and only from 450 °C. Of 28 that gave an oxide, another nitride or nothing, it wrongly grew the conductor in 11 (4 with that crowding), and nothing in 14. With O₂ or O₃ as the only co-reactant, all 12 processes of Co, Cu, Ni and W really gave oxides, but it gave the metal in 7. It was off by a mean 122 K (23% of the absolute temperature; +89 K with its sign) in 11 lowest reported temperatures of growth, most of all on the nitrides, against 79 K for guessing their median. In 11 temperatures of decomposition, many only bounds and none on Cu or Ni, it was off by 264 K (51%; +264 K), or 135 K (26%; +84 K) with graphite, against 66 K. Those figures count as 650 °C the 2 that didn't grow below that, and the 7 that didn't decompose (1 with graphite)."], "members": [{"member": "Ir(100)", "note": "With shared crowding, 75 K. The precursor's own deposition leaves 75 K of rev-vdW-DF2's window if its carbon can also become graphite with no barrier. At 300 °C rev-vdW-DF2 favours solid C after Ir(cod)Cp, by 1.38 eV an atom; and IrO2 after O2, by 0.42 eV an atom. The model keeps such atoms on top, for another dose to remove, so a real film may be less pure, or that solid. The precursor's carbon has no sink in the model's main runs, so any that stays shuts the face, and limits the growth by assumption. A lack of deposition by the precursor alone, or a window's upper end, is therefore no sign that it's stable. In the other limit, if its carbon can also become graphite with no barrier, which may be too easy, the precursor alone first goes on depositing at 300 °C in rev-vdW-DF2. Only bare C atoms and chains become graphite, so any other fragments can jam the face, and delay that by over 100 K. IrO2 or IrO3 leaves as fast as its vapour pressure in the model allows at 325 to 650 °C in rev-vdW-DF2; 500 to 650 °C in r²SCAN+rVV10; 350 to 650 °C in optB88-vdW. That rate is an upper bound, and the pressure can be several powers of ten off, so any etching, onset or end of growth there is unsure. Up to 400 °C the film is etched as IrO3 in only some functionals (375 to 400 °C in rev-vdW-DF2; 400 °C in optB88-vdW; 50 to 400 °C in RPBE), so that may be their error. At 50 °C that gas's vapour pressure is about 1e-21 Pa in rev-vdW-DF2, 1e-30 Pa in r²SCAN+rVV10, 1e-22 Pa in optB88-vdW and 1e2 Pa in RPBE.", "rev-vdW-DF2": 150.0, "r²SCAN+rVV10": 175.0, "optB88-vdW": 175.0, "RPBE": 0.0}, {"member": "Ir(111)", "note": "With shared crowding, 0 K. At 325 °C rev-vdW-DF2 favours solid C after Ir(cod)Cp, by 0.87 eV an atom; and IrO2 after O2, by 0.39 eV an atom. The model keeps such atoms on top, for another dose to remove, so a real film may be less pure, or that solid. The precursor's carbon has no sink in the model's main runs, so any that stays shuts the face, and limits the growth by assumption. A lack of deposition by the precursor alone, or a window's upper end, is therefore no sign that it's stable. In the other limit, if its carbon can also become graphite with no barrier, which may be too easy, the precursor alone first goes on depositing at 450 °C in rev-vdW-DF2. Only bare C atoms and chains become graphite, so any other fragments can jam the face, and delay that by over 100 K. IrO2 or IrO3 leaves as fast as its vapour pressure in the model allows at 325 to 650 °C in rev-vdW-DF2; 500 to 650 °C in r²SCAN+rVV10; 325 to 650 °C in optB88-vdW. That rate is an upper bound, and the pressure can be several powers of ten off, so any etching, onset or end of growth there is unsure. Up to 400 °C the film is etched as IrO3 in only some functionals (375 to 400 °C in rev-vdW-DF2; 400 °C in optB88-vdW; 50 to 400 °C in RPBE), so that may be their error. At 50 °C that gas's vapour pressure is about 1e-21 Pa in rev-vdW-DF2, 1e-30 Pa in r²SCAN+rVV10, 1e-22 Pa in optB88-vdW and 1e2 Pa in RPBE.", "rev-vdW-DF2": 75.0, "r²SCAN+rVV10": 125.0, "optB88-vdW": 125.0, "RPBE": 0.0}, {"member": "Ir(211)", "note": "With shared crowding, 0 K. At 250 °C rev-vdW-DF2 favours solid C after Ir(cod)Cp, by 1.42 eV an atom; and IrO2 after O2, by 0.47 eV an atom. The model keeps such atoms on top, for another dose to remove, so a real film may be less pure, or that solid. In the model all sites are alike, and each fragment and top has the best place that was found, so on this face every site can act as the step's edge, and the terraces have no paths of their own. As the precursor lands, a ligand already lets go of much of its hold on the metal, so its binding includes that, and its first barriers aren't those of the whole molecule. Whether a search finds such a form is partly chance, and can make similar precursors' binding differ by over 2 eV. The precursor's carbon has no sink in the model's main runs, so any that stays shuts the face, and limits the growth by assumption. A lack of deposition by the precursor alone, or a window's upper end, is therefore no sign that it's stable. In the other limit, if its carbon can also become graphite with no barrier, which may be too easy, the precursor alone first goes on depositing at 400 °C in rev-vdW-DF2. Only bare C atoms and chains become graphite, so any other fragments can jam the face, and delay that by over 100 K. IrO2 or IrO3 leaves as fast as its vapour pressure in the model allows at 325 to 650 °C in rev-vdW-DF2; 500 to 650 °C in r²SCAN+rVV10; 325 to 650 °C in optB88-vdW. That rate is an upper bound, and the pressure can be several powers of ten off, so any etching, onset or end of growth there is unsure. At 175 °C in r²SCAN+rVV10 the cycles don't settle, but swing, and their mean is given. Such swings need the model's uniform layer, and may not be real. Up to 400 °C the film is etched as IrO3 in only some functionals (400 °C in rev-vdW-DF2; 400 °C in optB88-vdW; 100 to 400 °C in RPBE), so that may be their error. At 100 °C that gas's vapour pressure is about 1e-16 Pa in rev-vdW-DF2, 1e-25 Pa in r²SCAN+rVV10, 1e-17 Pa in optB88-vdW and 1e3 Pa in RPBE.", "rev-vdW-DF2": 225.0, "r²SCAN+rVV10": 250.0, "optB88-vdW": 225.0, "RPBE": 0.0}], "agreement": {"margin": 25.0, "all methods but RPBE": {"on_each_member's_sign": {"agree": 3, "disagree": 0}, "on_each_pair's_order": {"agree": 3, "disagree": 0}}, "all methods": {"on_each_member's_sign": {"agree": 0, "disagree": 0, "too_close_to_tell": 3}, "on_each_pair's_order": {"agree": 0, "disagree": 0, "too_close_to_tell": 3}}, "r²SCAN+rVV10 against rev-vdW-DF2": {"on_each_member's_sign": {"agree": 3, "disagree": 0}, "on_each_pair's_order": {"agree": 3, "disagree": 0}, "mean_difference": 33.3, "mean_absolute_difference_as_percent_of_the_mean_size": 22.2, "mean_absolute_difference_in_changes_between_members_as_percent_of_their_mean_size": 16.7}, "optB88-vdW against rev-vdW-DF2": {"on_each_member's_sign": {"agree": 3, "disagree": 0}, "on_each_pair's_order": {"agree": 3, "disagree": 0}, "mean_difference": 25.0, "mean_absolute_difference_as_percent_of_the_mean_size": 16.7, "mean_absolute_difference_in_changes_between_members_as_percent_of_their_mean_size": 33.3}, "RPBE against rev-vdW-DF2": {"on_each_member's_sign": {"agree": 0, "disagree": 0, "too_close_to_tell": 3}, "on_each_pair's_order": {"agree": 0, "disagree": 0, "too_close_to_tell": 3}, "mean_difference": -150.0, "mean_absolute_difference_as_percent_of_the_mean_size": 100.0, "mean_absolute_difference_in_changes_between_members_as_percent_of_their_mean_size": 100.0}}}]}